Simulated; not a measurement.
{"subject": "Diffusion of the Al vacancy along the coincidence interface of Al3Sc(111) with Ta-terminated WC-type TaN(0001)", "series": ["Vacancies, alone or with a guest, diffusing along the coincidence interface of Al3Sc(111) with Ta-terminated WC-type TaN(0001), in which the moving element changes", "Diffusion of the Al vacancy along interfaces of Al3Sc (L12), in which the liner or cap changes"], "method": "Plane-wave PAW r²SCAN, at a cutoff of 510 eV, with no spin–orbit coupling, zero-point energy, tunnelling or entropy. The periodic cell has 156 sites and one defect, 10.0 Å from its images. Its size is fixed, as are the atoms at its second interface, 14.3 Å away through the Al3Sc and 11.1 Å on the other side. The perfect crystal's cell has 108 sites, and meshes that are about as dense. A learned potential proposed the defect's forms and the hops between them, some of several atoms at once, from 4.5 Å into the Al3Sc, where heights are negative, to 1.0 Å beyond the interface. An optimiser of ours then relaxed on r²SCAN's forces the forms that might be lowest, and the forms and saddles of the lowest routes, aiming at 0.03 eV/Å, on 4 k-points and with a Gaussian smearing of 0.25 eV. Those runs had no spin. Hops in which atoms pass from site to site in a ring round the cell, or that take an antisite about half its width from the rest of the defect, were left out. Each relaxed hop was traced from end to end, in steps that move no atom by more than about 1 Å, so a short one may have no points but its ends and its top. No frequencies were calculated. Each energy is a single point on 27 k-points, with a search for lower electronic states, extrapolated from a smearing of 0.15 eV. There the program solves a few k-points and interpolates to the rest, and the search's trials take a coarser mesh. The other methods are such single points on r²SCAN's deciding structures, on 27 k-points, scaled to their own volume of Al3Sc: PBEsol (480 eV, lengths × 0.9961) and RPBE (480 eV, lengths × 1.0128). Lengths, charges and moments are r²SCAN's. A route is a chain of hops that carries the defect on without end, at least partly along the named direction, and its migration barrier is its highest point over that defect's lowest form. Either element could hop into the vacancy, making antisites near it (up to three in the search's starts), so the defect is any such group that lacks one Al atom, and it travels whole. Routes that need a second vacancy are left out. The clean interface has the crystal's composition, and a strongly bound defect may mean that a real one doesn't. Each migration barrier counts from the lowest state in its own cell, so where the interface binds the mover it can have a higher one than the crystal and still carry more.", "known_errors": "In random cases without a gap, a second search, twice as hard and on another potential, changed the easiest direction's value by 0.03 eV on average (2% of the mean value), and by over 0.1 eV in 4 of 32, and the other direction's by 0.02 eV on average (1% of the mean value), and by over 0.1 eV in 3 of 32. In tests, mostly of metals' grain boundaries, a new search in a cell of about twice the area changed the easiest direction's value by 0.15 eV on average (8% of the mean value), and by over 0.1 eV in 7 of 12, and the other direction's by 0.13 eV on average (6% of the mean value), and by over 0.1 eV in 3 of 11. One ordered boundary or interface at 0 K isn't a real one, which is more disordered and has many routes. ", "lab_check": "This sort missed its lab check, of activation energies along wires' interfaces. Differences between liners or caps were off by 0.39 eV, or 128% of their measured size. Real liners and caps are often amorphous, and ours are crystals.", "clean_interface": {"method": "r²SCAN", "surface_cells_of_wire_and_partner": [1, 4], "angle_between_their_shortest_lattice_vectors_deg": 0.0, "wire_strain_percent": 0, "partner_principal_strains_percent": [-1.6, -1.6], "wire_thickness_A": 14.3, "partner_thickness_A": 11.1, "wire_atoms_in_a_full_layer": 12, "wire_atoms_added_at_the_interface": 0, "wires_outer_layers": [{"atoms": 12, "spacing_from_the_partners_first_layer_A": 2.37}], "pairs_across_the_interface": {"Al-N": {"shortest_A": 3.78}, "Al-Ta": {"shortest_A": 2.82, "within_3.49_A": {"pairs_per_nm2": 31.1, "mean_A": 2.85}}, "Sc-N": {"shortest_A": 4.02}, "Sc-Ta": {"shortest_A": 3.06, "within_4.08_A": {"pairs_per_nm2": 10.4, "mean_A": 3.06}}}, "work_of_separation_J_m2": 4.36, "work_of_parting_one_layer_within_the_wire_J_m2": 2.73, "found_by": "learned potentials' searches over translations and the number of the wire's formula units, with the lowest forms relaxed in r²SCAN. The orientation and termination were chosen, and the interface was kept sharp."}, "in_the_perfect_crystal": [{"defect": "the Al vacancy", "searched": {"PET-MAD": {"starts": 78, "forms": 46, "paths": 24}, "r²SCAN": {"forms": 7, "paths": 1}}, "forms": [{"form": "A", "emptiest_Al_site_before_it_was_emptied": {"neighbours_A": {"Sc": [2.89, 2.89, 2.89, 2.89], "Al": [2.89, 2.89, 2.89, 2.89, 2.89, 2.89, 2.89, 2.89]}, "next_atom_beyond_those_A": 4.09, "Voronoi_volume_A3": 17.1}, "nearest_atom_to_that_site_now_A": 2.86, "over_the_lowest_form_eV": {"r²SCAN": 0.0}}, {"form": "B", "antisites": ["Sc on Al, 2.9 Å from the empty site"], "element_of_the_empty_site": "Sc", "emptiest_Sc_site_before_it_was_emptied": {"neighbours_A": {"Al": [2.89, 2.89, 2.89, 2.89, 2.89, 2.89, 2.89, 2.89, 2.89, 2.89, 2.89, 2.89]}, "next_atom_beyond_those_A": 4.09, "Voronoi_volume_A3": 17.1}, "nearest_atom_to_that_site_now_A": 2.6, "over_the_lowest_form_eV": {"r²SCAN": 1.49}}, {"form": "C", "antisites": ["Sc on Al, 5.0 Å from the empty site"], "element_of_the_empty_site": "Sc", "emptiest_Sc_site_before_it_was_emptied": {"neighbours_A": {"Al": [2.89, 2.89, 2.89, 2.89, 2.89, 2.89, 2.89, 2.89, 2.89, 2.89, 2.89, 2.89]}, "next_atom_beyond_those_A": 4.09, "Voronoi_volume_A3": 17.1}, "nearest_atom_to_that_site_now_A": 2.8, "over_the_lowest_form_eV": {"r²SCAN": 1.73}}, {"form": "D", "antisites": ["Al on Sc, 2.9 Å from the empty site", "Sc on Al, 5.8 Å from the empty site"], "element_of_the_empty_site": "Al", "emptiest_Al_site_before_it_was_emptied": {"neighbours_A": {"Sc": [2.89, 2.89, 2.89, 2.89], "Al": [2.89, 2.89, 2.89, 2.89, 2.89, 2.89, 2.89, 2.89]}, "next_atom_beyond_those_A": 4.09, "Voronoi_volume_A3": 17.1}, "nearest_atom_to_that_site_now_A": 2.59, "over_the_lowest_form_eV": {"r²SCAN": 2.69}}, {"form": "E", "antisites": ["Al on Sc, 2.9 Å from the empty site", "Sc on Al, 2.9 Å from the empty site"], "element_of_the_empty_site": "Al", "emptiest_Al_site_before_it_was_emptied": {"neighbours_A": {"Sc": [2.89, 2.89, 2.89, 2.89], "Al": [2.89, 2.89, 2.89, 2.89, 2.89, 2.89, 2.89, 2.89]}, "next_atom_beyond_those_A": 4.09, "Voronoi_volume_A3": 17.1}, "nearest_atom_to_that_site_now_A": 2.3, "over_the_lowest_form_eV": {"r²SCAN": 2.73}}, {"form": "F", "antisites": ["Al on Sc, 2.9 Å from the empty site", "Sc on Al, 4.1 Å from the empty site"], "element_of_the_empty_site": "Al", "emptiest_Al_site_before_it_was_emptied": {"neighbours_A": {"Sc": [2.89, 2.89, 2.89, 2.89], "Al": [2.89, 2.89, 2.89, 2.89, 2.89, 2.89, 2.89, 2.89]}, "next_atom_beyond_those_A": 4.09, "Voronoi_volume_A3": 17.1}, "nearest_atom_to_that_site_now_A": 2.45, "over_the_lowest_form_eV": {"r²SCAN": 2.78}}, {"form": "G", "antisites": ["Al on Sc, 2.9 Å from the empty site", "Sc on Al, 5.0 Å from the empty site"], "element_of_the_empty_site": "Al", "emptiest_Al_site_before_it_was_emptied": {"neighbours_A": {"Sc": [2.89, 2.89, 2.89, 2.89], "Al": [2.89, 2.89, 2.89, 2.89, 2.89, 2.89, 2.89, 2.89]}, "next_atom_beyond_those_A": 4.09, "Voronoi_volume_A3": 17.1}, "nearest_atom_to_that_site_now_A": 2.51, "over_the_lowest_form_eV": {"r²SCAN": 2.91}}], "main_hops": [{"hop": 1, "between_forms": ["A", "A"], "atoms_that_move_A": [["Al", 2.83]], "Al_at_the_top": {"neighbours_A": {"Al": [2.54, 2.54, 2.95, 2.95], "Sc": [2.77, 2.77]}, "next_atom_beyond_those_A": 3.44, "Voronoi_volume_A3": 21.6, "Bader_charge_e": -0.72}, "top_over_its_two_ends_eV": {"r²SCAN": [1.05, 1.05]}, "top_over_the_lowest_form_eV": {"r²SCAN": 1.05}}], "lowest_route_in_any_direction": {"hops_in_a_repeat": 2, "repeat_A": 4.09, "highest_hop": 1, "migration_barrier_eV": {"r²SCAN": 1.05, "PBEsol": 0.99, "RPBE": 0.91}}}], "at_the_interface": [{"defect": "the Al vacancy", "searched": {"PET-MAD": {"starts": 787, "forms": 254, "paths": 32}, "r²SCAN": {"forms": 8, "paths": 2, "further_tops_looked_at": 1}}, "forms": [{"form": "A", "emptiest_Al_site_before_it_was_emptied": {"height_A": -3.64, "neighbours_A": {"Sc": [2.84, 2.88, 2.89, 2.89], "Al": [2.86, 2.86, 2.89, 2.89, 2.92, 2.92, 3.02, 3.02]}, "next_atom_beyond_those_A": 4.08, "Voronoi_volume_A3": 17.3}, "nearest_atom_to_that_site_now_A": 2.79, "over_the_lowest_form_eV": {"r²SCAN": 0.0}}, {"form": "B", "emptiest_Al_site_before_it_was_emptied": {"height_A": -3.64, "neighbours_A": {"Sc": [2.84, 2.88, 2.89, 2.89], "Al": [2.86, 2.86, 2.89, 2.89, 2.92, 2.92, 3.02, 3.02]}, "next_atom_beyond_those_A": 4.08, "Voronoi_volume_A3": 17.3}, "nearest_atom_to_that_site_now_A": 2.79, "over_the_lowest_form_eV": {"r²SCAN": 0.0}}, {"form": "C", "emptiest_Al_site_before_it_was_emptied": {"height_A": -1.13, "neighbours_A": {"Ta": [2.82, 2.86, 2.86], "Al": [2.83, 2.83, 2.95, 2.95, 3.02, 3.02], "Sc": [2.9, 2.9, 2.97]}, "next_atom_beyond_those_A": 3.78, "Voronoi_volume_A3": 17.4}, "nearest_atom_to_that_site_now_A": 2.82, "over_the_lowest_form_eV": {"r²SCAN": 1.09}}, {"form": "D", "antisites": ["Al on Sc, 2.8 Å from the empty site", "Sc on Al, 2.9 Å from the empty site"], "element_of_the_empty_site": "Al", "emptiest_Al_site_before_it_was_emptied": {"height_A": -3.64, "neighbours_A": {"Sc": [2.84, 2.88, 2.89, 2.89], "Al": [2.86, 2.86, 2.89, 2.89, 2.92, 2.92, 3.02, 3.02]}, "next_atom_beyond_those_A": 4.08, "Voronoi_volume_A3": 17.3}, "nearest_atom_to_that_site_now_A": 2.54, "over_the_lowest_form_eV": {"r²SCAN": 1.69}}, {"form": "E", "antisites": ["Al on Sc, 2.8 Å from the empty site", "Sc on Al, 2.9 Å from the empty site"], "element_of_the_empty_site": "Al", "emptiest_Al_site_before_it_was_emptied": {"height_A": -3.64, "neighbours_A": {"Sc": [2.84, 2.88, 2.89, 2.89], "Al": [2.86, 2.86, 2.89, 2.89, 2.92, 2.92, 3.02, 3.02]}, "next_atom_beyond_those_A": 4.08, "Voronoi_volume_A3": 17.3}, "nearest_atom_to_that_site_now_A": 2.53, "over_the_lowest_form_eV": {"r²SCAN": 1.69}}, {"form": "F", "antisites": ["Al on Sc, 5.0 Å from the empty site", "Sc on Al, 2.9 Å from the empty site"], "element_of_the_empty_site": "Al", "emptiest_Al_site_before_it_was_emptied": {"height_A": -3.64, "neighbours_A": {"Sc": [2.84, 2.88, 2.89, 2.89], "Al": [2.86, 2.86, 2.89, 2.89, 2.92, 2.92, 3.02, 3.02]}, "next_atom_beyond_those_A": 4.08, "Voronoi_volume_A3": 17.3}, "nearest_atom_to_that_site_now_A": 2.64, "over_the_lowest_form_eV": {"r²SCAN": 2.16}}], "main_hops": [{"hop": 1, "between_forms": ["B", "A"], "atoms_that_move_A": [["Al", 2.73]], "Al_at_the_top": {"height_A": -3.17, "neighbours_A": {"Al": [2.52, 2.56, 2.9, 2.9], "Sc": [2.89, 2.89]}, "next_atom_beyond_those_A": 3.52, "Voronoi_volume_A3": 21.9}, "top_over_its_two_ends_eV": {"r²SCAN": [0.74, 0.74]}, "top_over_the_lowest_form_eV": {"r²SCAN": 0.74}}, {"hop": 2, "between_forms": ["A", "B"], "atoms_that_move_A": [["Al", 2.99]], "Al_at_the_top": {"height_A": -4.03, "neighbours_A": {"Al": [2.52, 2.56, 2.85, 2.85], "Sc": [2.76, 2.83]}, "next_atom_beyond_those_A": 3.62, "Voronoi_volume_A3": 21.8}, "top_over_its_two_ends_eV": {"r²SCAN": [1.12, 1.12]}, "top_over_the_lowest_form_eV": {"r²SCAN": 1.12}}], "lowest_route_along_[10-1]": {"hops_in_a_repeat": 2, "repeat_A": {"[10-1]": 5.78, "[-12-1]": 0.0}, "highest_hop": 2, "migration_barrier_eV": {"r²SCAN": 1.12, "PBEsol": 1.1, "RPBE": 0.98}}, "lowest_route_along_[-12-1]": {"hops_in_a_repeat": 2, "repeat_A": {"[10-1]": 2.89, "[-12-1]": 5.01}, "highest_hop": 2, "migration_barrier_eV": {"r²SCAN": 1.12, "PBEsol": 1.1, "RPBE": 0.98}}}], "result": {"in the perfect crystal": {"migration_barrier_eV": {"r²SCAN": 1.05, "PBEsol": 0.99, "RPBE": 0.91}}, "along [10-1]": {"migration_barrier_eV": {"r²SCAN": 1.12, "PBEsol": 1.1, "RPBE": 0.98}}, "along [-12-1]": {"migration_barrier_eV": {"r²SCAN": 1.12, "PBEsol": 1.1, "RPBE": 0.98}}, "segregation_energy_eV_negative_if_bound": {"r²SCAN": 0.27, "PBEsol": 0.28, "RPBE": 0.29}, "easiest_top_over_the_lowest_state_in_the_perfect_crystal_eV": {"r²SCAN": 1.39, "PBEsol": 1.38, "RPBE": 1.27}, "easiest_direction_less_the_perfect_crystal_eV": {"r²SCAN": 0.07, "PBEsol": 0.11, "RPBE": 0.07}, "agreement": "The methods agree on the sign. In r²SCAN, PBEsol and RPBE the migration barrier is higher along the interface. They span 0.04 eV, or 36% of the largest.", "with_the_segregation_energy_counted": {"about": "That difference plus the segregation energy is the change in the activation energy of the flux that this defect carries, while it's dilute and in equilibrium with the perfect crystal. A strongly bound one soon fills its sites, and then gains less. Another defect may carry more.", "easiest_direction_less_the_perfect_crystal_eV": {"r²SCAN": 0.34, "PBEsol": 0.4, "RPBE": 0.37}, "agreement": "The methods agree on the sign. In r²SCAN, PBEsol and RPBE that flux has a higher activation energy along the interface. They span 0.06 eV, or 15% of the largest."}, "log10_rates": {"about": "The common logarithm of (kT/h) exp(−E/kT), per second, with that migration barrier as E. The prefactor is assumed, and entropies and correlation are left out, so it may be off by a few powers of ten. It's for a defect that is already there.", "at_100_C": {"easiest direction": {"r²SCAN": -2.2, "PBEsol": -2.0, "RPBE": -0.3, "spread": 1.9}, "perfect crystal": {"r²SCAN": -1.3, "PBEsol": -0.5, "RPBE": 0.6, "spread": 1.9}}, "at_400_C": {"easiest direction": {"r²SCAN": 4.8, "PBEsol": 4.9, "RPBE": 5.8, "spread": 1.0}, "perfect crystal": {"r²SCAN": 5.3, "PBEsol": 5.7, "RPBE": 6.3, "spread": 1.0}}}}, "structures": {"of": "the Al vacancy, at the interface, relaxed in r²SCAN", "cell_A": [[8.6688, 5.0049, 0.0], [-8.6688, 5.0049, 0.0], [-2.8896, 1.6683, 25.4146]], "interface_at_z_A": 12.71, "symbols": "Sc N N N N Ta Ta Ta Ta Sc N N N N Ta Ta Ta Ta Sc N N N N Ta Ta Ta Ta Al Al Al Al Al Al Al Al Al Sc Sc Sc Sc Sc Ta Ta Ta Ta N N N N Ta Ta Ta Ta N N N N Ta Ta Ta Ta Sc Sc Sc Sc Sc Ta Ta Ta Ta N N N N Ta Ta Ta Ta N N N N Ta Ta Ta Ta Sc Sc Sc Sc Sc Ta Ta Ta Ta N N N N Ta Ta Ta Ta N N N N Ta Ta Ta Ta Al Al Al Al Al Al Al Al Al Al Al Al Al Al Al Al Al Al Al Al Al Al Al Al Al Al Al Al Al Al Al Al Al Al Al Al Al Al Al Al Al Al Al Al", "lowest_form_A": [[1.45, 2.5, 25.11], [1.45, 2.5, 21.14], [-2.9, 5.01, 21.14], [-1.44, 2.5, 21.14], [0.01, 5.01, 21.14], [-0.0, 3.34, 22.6], [-4.33, 5.84, 22.64], [-2.89, 3.34, 22.6], [-1.44, 5.84, 22.6], [-1.44, 7.51, 25.11], [-1.44, 7.51, 21.14], [-5.78, 10.02, 21.14], [-4.33, 7.5, 21.14], [-2.88, 10.02, 21.14], [-2.89, 8.35, 22.6], [-7.22, 10.85, 22.64], [-5.78, 8.35, 22.6], [-4.33, 10.84, 22.6], [4.34, 7.51, 25.11], [4.34, 7.51, 21.14], [-0.0, 10.02, 21.14], [1.45, 7.5, 21.14], [2.9, 10.02, 21.14], [2.89, 8.35, 22.6], [-1.44, 10.85, 22.64], [0.0, 8.35, 22.6], [1.45, 10.84, 22.6], [-2.83, 4.97, 24.92], [-1.44, 2.57, 24.92], [-0.06, 4.97, 24.92], [-5.72, 9.98, 24.92], [-4.33, 7.58, 24.92], [-2.94, 9.98, 24.92], [0.06, 9.98, 24.92], [1.45, 7.58, 24.92], [2.84, 9.98, 24.92], [-1.45, 4.18, 1.95], [1.42, 2.52, 4.34], [4.31, 0.86, 6.71], [-1.47, 4.2, 9.1], [1.48, 2.49, 11.32], [0.01, 3.33, 13.91], [-4.33, 5.84, 13.83], [-2.88, 3.34, 13.91], [-1.44, 5.84, 13.91], [1.45, 2.5, 15.38], [-2.88, 5.01, 15.36], [-1.44, 2.5, 15.36], [0.01, 5.01, 15.36], [0.01, 3.34, 16.8], [-4.33, 5.84, 16.79], [-2.88, 3.34, 16.8], [-1.44, 5.84, 16.8], [1.45, 2.5, 18.25], [-2.89, 5.01, 18.25], [-1.44, 2.5, 18.25], [0.01, 5.01, 18.25], [0.0, 3.34, 19.7], [-4.33, 5.84, 19.71], [-2.89, 3.34, 19.7], [-1.44, 5.84, 19.7], [-4.34, 9.19, 1.96], [-1.47, 7.52, 4.34], [1.43, 5.87, 6.71], [-4.36, 9.2, 9.11], [-1.44, 7.51, 11.35], [-2.88, 8.35, 13.91], [-7.22, 10.84, 13.82], [-5.77, 8.34, 13.92], [-4.32, 10.84, 13.91], [-1.44, 7.51, 15.37], [-5.78, 10.01, 15.36], [-4.33, 7.5, 15.36], [-2.88, 10.02, 15.36], [-2.88, 8.34, 16.8], [-7.22, 10.84, 16.79], [-5.77, 8.34, 16.8], [-4.33, 10.85, 16.8], [-1.44, 7.51, 18.25], [-5.78, 10.01, 18.25], [-4.33, 7.51, 18.25], [-2.88, 10.01, 18.25], [-2.89, 8.34, 19.7], [-7.22, 10.85, 19.71], [-5.78, 8.34, 19.7], [-4.33, 10.85, 19.7], [1.43, 9.18, 1.96], [4.31, 7.53, 4.34], [7.2, 5.85, 6.71], [1.42, 9.2, 9.11], [4.34, 7.51, 11.35], [2.9, 8.34, 13.91], [-1.43, 10.85, 13.82], [0.01, 8.34, 13.91], [1.45, 10.84, 13.92], [4.34, 7.51, 15.37], [0.0, 10.01, 15.36], [1.45, 7.5, 15.36], [2.9, 10.01, 15.36], [2.9, 8.34, 16.8], [-1.44, 10.85, 16.79], [0.01, 8.34, 16.8], [1.45, 10.84, 16.8], [4.34, 7.51, 18.25], [0.0, 10.01, 18.25], [1.45, 7.51, 18.25], [2.9, 10.01, 18.25], [2.89, 8.34, 19.7], [-1.44, 10.85, 19.71], [0.0, 8.34, 19.7], [1.45, 10.85, 19.7], [2.86, 1.69, 1.99], [1.44, 4.16, 1.99], [0.01, 1.69, 1.99], [-2.9, 5.02, 4.35], [-1.47, 2.53, 4.35], [-0.03, 5.02, 4.36], [-0.04, 3.36, 6.7], [1.43, 0.87, 6.74], [2.85, 3.34, 6.75], [1.42, 4.22, 9.06], [-0.05, 1.68, 9.06], [-2.85, 4.99, 11.58], [-1.43, 2.54, 11.58], [-0.02, 4.98, 11.57], [-0.03, 6.7, 1.98], [-1.46, 9.16, 1.99], [-2.88, 6.69, 1.99], [-5.79, 10.02, 4.37], [-4.36, 7.52, 4.36], [-2.91, 10.02, 4.36], [-2.94, 8.35, 6.74], [-1.47, 5.86, 6.71], [-0.02, 8.36, 6.72], [-0.01, 6.68, 9.06], [-1.47, 9.21, 9.07], [-2.96, 6.67, 9.09], [-5.74, 9.99, 11.56], [-4.29, 7.55, 11.59], [-2.9, 10.0, 11.57], [5.75, 6.7, 1.98], [4.32, 9.16, 1.99], [2.9, 6.69, 1.99], [-0.01, 10.02, 4.37], [1.43, 7.53, 4.36], [2.87, 10.03, 4.36], [2.87, 8.39, 6.74], [4.31, 5.86, 6.72], [5.76, 8.37, 6.72], [5.78, 6.69, 9.06], [4.31, 9.26, 9.1], [2.86, 6.69, 9.07], [0.04, 10.0, 11.56], [1.45, 7.54, 11.57], [2.88, 9.96, 11.59]], "top_of_the_easiest_route_A": [[1.45, 2.5, 25.11], [1.45, 2.5, 21.14], [-2.9, 5.01, 21.14], [-1.44, 2.5, 21.14], [0.01, 5.01, 21.14], [-0.0, 3.34, 22.6], [-4.33, 5.84, 22.64], [-2.89, 3.34, 22.6], [-1.44, 5.84, 22.6], [-1.44, 7.51, 25.11], [-1.44, 7.51, 21.14], [-5.78, 10.02, 21.14], [-4.33, 7.5, 21.14], [-2.88, 10.02, 21.14], [-2.89, 8.35, 22.6], [-7.22, 10.85, 22.64], [-5.78, 8.35, 22.6], [-4.33, 10.84, 22.6], [4.34, 7.51, 25.11], [4.34, 7.51, 21.14], [-0.0, 10.02, 21.14], [1.45, 7.5, 21.14], [2.9, 10.02, 21.14], [2.89, 8.35, 22.6], [-1.44, 10.85, 22.64], [0.0, 8.35, 22.6], [1.45, 10.84, 22.6], [-2.83, 4.97, 24.92], [-1.44, 2.57, 24.92], [-0.06, 4.97, 24.92], [-5.72, 9.98, 24.92], [-4.33, 7.58, 24.92], [-2.94, 9.98, 24.92], [0.06, 9.98, 24.92], [1.45, 7.58, 24.92], [2.84, 9.98, 24.92], [-1.45, 4.17, 1.95], [1.44, 2.5, 4.3], [4.31, 0.86, 6.73], [-1.4, 4.16, 9.1], [1.43, 2.5, 11.38], [0.0, 3.34, 13.92], [-4.33, 5.85, 13.83], [-2.89, 3.34, 13.92], [-1.45, 5.84, 13.92], [1.45, 2.51, 15.38], [-2.89, 5.01, 15.36], [-1.44, 2.5, 15.36], [0.01, 5.01, 15.36], [0.0, 3.34, 16.8], [-4.33, 5.84, 16.79], [-2.89, 3.34, 16.8], [-1.44, 5.84, 16.8], [1.45, 2.51, 18.26], [-2.89, 5.01, 18.25], [-1.44, 2.5, 18.25], [0.0, 5.01, 18.25], [0.0, 3.34, 19.7], [-4.33, 5.84, 19.71], [-2.89, 3.34, 19.7], [-1.44, 5.84, 19.7], [-4.34, 9.18, 1.94], [-1.44, 7.5, 4.33], [1.46, 5.81, 6.73], [-4.32, 9.19, 9.08], [-1.46, 7.5, 11.36], [-2.88, 8.35, 13.92], [-7.22, 10.84, 13.83], [-5.77, 8.35, 13.92], [-4.33, 10.85, 13.92], [-1.44, 7.51, 15.38], [-5.78, 10.02, 15.36], [-4.33, 7.51, 15.36], [-2.88, 10.02, 15.36], [-2.89, 8.35, 16.8], [-7.22, 10.85, 16.79], [-5.78, 8.35, 16.8], [-4.33, 10.85, 16.8], [-1.44, 7.51, 18.25], [-5.78, 10.02, 18.25], [-4.33, 7.51, 18.25], [-2.88, 10.02, 18.25], [-2.89, 8.35, 19.7], [-7.22, 10.85, 19.71], [-5.78, 8.35, 19.7], [-4.33, 10.85, 19.7], [1.44, 9.18, 1.95], [4.33, 7.52, 4.33], [7.19, 5.82, 6.7], [1.46, 9.23, 9.1], [4.32, 7.51, 11.36], [2.89, 8.34, 13.92], [-1.44, 10.85, 13.83], [0.0, 8.34, 13.92], [1.45, 10.85, 13.92], [4.34, 7.51, 15.38], [-0.0, 10.02, 15.36], [1.45, 7.5, 15.36], [2.9, 10.02, 15.36], [2.89, 8.35, 16.8], [-1.44, 10.85, 16.79], [0.0, 8.35, 16.8], [1.45, 10.85, 16.8], [4.34, 7.51, 18.25], [0.0, 10.02, 18.25], [1.45, 7.51, 18.25], [2.9, 10.02, 18.25], [2.89, 8.35, 19.7], [-1.44, 10.85, 19.71], [0.0, 8.35, 19.7], [1.45, 10.85, 19.7], [2.87, 1.68, 1.97], [1.44, 4.15, 1.97], [0.02, 1.68, 1.97], [-2.88, 5.01, 4.36], [-1.45, 2.5, 4.34], [-0.01, 5.0, 4.36], [-0.03, 3.32, 6.68], [1.42, 0.82, 6.67], [3.05, 3.43, 6.51], [1.93, 2.78, 8.67], [-0.24, 1.53, 9.2], [-2.86, 5.0, 11.58], [-1.45, 2.56, 11.59], [-0.04, 5.01, 11.6], [-0.01, 6.69, 1.98], [-1.45, 9.15, 1.98], [-2.86, 6.68, 1.97], [-5.79, 10.04, 4.31], [-4.32, 7.48, 4.31], [-2.91, 10.0, 4.36], [-2.87, 8.32, 6.72], [-1.43, 5.83, 6.74], [0.02, 8.34, 6.71], [0.03, 6.66, 9.08], [-1.45, 9.12, 9.04], [-2.95, 6.64, 9.1], [-5.74, 9.99, 11.57], [-4.33, 7.56, 11.57], [-2.91, 10.0, 11.57], [5.76, 6.69, 1.98], [4.34, 9.16, 1.98], [2.91, 6.7, 1.97], [-0.01, 10.01, 4.34], [1.45, 7.51, 4.35], [2.88, 10.01, 4.35], [2.89, 8.36, 6.74], [4.32, 5.87, 6.72], [5.78, 8.37, 6.71], [5.72, 6.71, 9.04], [4.34, 9.21, 9.08], [2.83, 6.64, 9.1], [0.04, 9.98, 11.59], [1.45, 7.54, 11.58], [2.87, 9.98, 11.6]]}, "run_times": ["search for forms and paths on the learned potential PET-MAD (155 atoms): 1,979 s on 16 vCPUs (AMD EPYC).", "r²SCAN relaxations of forms, paths and saddles in the DFT code, 13 runs (107 to 155 atoms): 177 to 2,152 s each on 8 vCPUs (AMD EPYC, Intel Xeon).", "search for forms and paths on the learned potential PET-MAD, 5 runs (107 to 155 atoms): 2 to 563 s each on 8 vCPUs (AMD EPYC, Intel Xeon).", "r²SCAN single point, with a search for lower electronic states, in the DFT code, 8 runs (155 atoms): 647 to 2,539 s each on 16 vCPUs (AMD EPYC, Intel Xeon).", "PBEsol stresses of the perfect crystal, for its lattice, in the DFT code (4 atoms): 5 s on 16 vCPUs (AMD EPYC).", "PBEsol single point, with a search for lower electronic states, in the DFT code, 3 runs (155 atoms): 495 to 1,175 s each on 16 vCPUs (Intel Xeon).", "RPBE stresses of the perfect crystal, for its lattice, in the DFT code (4 atoms): 5 s on 16 vCPUs (AMD EPYC).", "RPBE single point, with a search for lower electronic states, in the DFT code, 3 runs (155 atoms): 523 to 2,217 s each on 16 vCPUs (Intel Xeon).", "r²SCAN single point, with a search for lower electronic states, in the DFT code (156 atoms): 46 s on one H100.", "PBEsol single point, with a search for lower electronic states, in the DFT code (156 atoms): 24 s on one H200.", "RPBE single point, with a search for lower electronic states, in the DFT code (156 atoms): 33 s on one H100.", "r²SCAN single point, with a search for lower electronic states, in the DFT code, 9 runs (107 to 108 atoms): 312 to 865 s each on 8 vCPUs (AMD EPYC, Intel Xeon).", "PBEsol single point, with a search for lower electronic states, in the DFT code, 3 runs (107 to 108 atoms): 115 to 160 s each on 8 vCPUs (AMD EPYC, Intel Xeon).", "RPBE single point, with a search for lower electronic states, in the DFT code, 3 runs (107 to 108 atoms): 118 to 154 s each on 8 vCPUs (AMD EPYC)."]}